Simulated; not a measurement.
{"material": "F-43m ZnSe(110) on P6₃/mmc WSe₂(0001)", "family": "junctions of semiconductors and insulators", "design": {"substrate": "WSe2", "film": "ZnSe", "fit": 1}, "method": "One abrupt interface between two stoichiometric slabs in vacuum, at 0 K, with the film strained to the substrate. Indices are on the axes of each space group's standard setting. Each crystal was relaxed beforehand in r²SCAN+rVV10 in VASP. The learned potential PET-MAD ranked its faces and endings, and with D3 chose the arrangement, and but for magnetic metals and some other magnets set the film's thinning and inner displacements and each slab's far face, which DFT holds as they are. r²SCAN+rVV10 in our DFT code (PAW, 480 eV, dipole correction) relaxed up to 6 Å on each side of the interface, and the same atoms of each slab alone, for up to three pairs of endings. The values are those of the pair with the highest work of separation less the cost of its two cuts, which is the potential's less what the bare slabs gain in DFT. Band edges are those of the unstrained bulk crystals in HSE06, plus any spin–orbit shift from r²SCAN in VASP, lined up by the atoms' potentials in each slab's middle, and followed to the interface along any field there.", "check_against_measurements": {"summary": "The valence offsets were compared with published measurements on 103 pairs, whatever face was measured, and the conduction offsets on 40, many of them derived from measured gaps. They were 0.91 and 0.93 eV off (root mean square). Half of the valence offsets were within 0.38 eV, but 19 missed by over 1 eV, and the worst by 3.9 eV. Sorted afterwards, those with a face that is said to be made neutral by a partly filled plane, or with a warning of a field, did no better than predicting no change, and those with a gap of over 6 eV were about 1.2 eV off. The work and the dipole are unchecked. About a fifth of the library was added after this comparison: most of its magnets, ordered alloys and semimetals, every crystal of over 24 atoms, and those with Pr, Nd or a noble gas.", "properties": {"valence offset": {"bar": "missed, with a mean error in a change of 0.92 eV, against a bar of 0.35 and 1.76 for predicting no change", "least_change_taken_as_resolved": "0.95 eV"}, "conduction offset": {"bar": "missed, with a mean error in a change of 0.70 eV, against a bar of 0.35 and 1.42 for predicting no change", "least_change_taken_as_resolved": "0.95 eV"}}}, "known_limit": "Our DFT code often warns that a k-mesh, which is shifted off Γ, lacks the crystal's symmetry. For 107 bulk crystals with that warning, the HSE06 gaps were within 0.1 eV of VASP's. Its effect on the slabs is untested.", "warnings": ["Nothing tests how far the two crystals would react in time, or whether this interface could be grown. Other faces, endings or oxygen contents can give very different values."], "caution": "Some of these results are doubtful; see the notes after them.", "substrate": {"formula": "WSe2", "space_group": "P6_3/mmc", "lattice_lengths_A": [3.299, 3.299, 13.083], "face": "(0001)", "cells_in_the_ending": 1, "outer_planes_before_relaxing": "Se, W at 1.7 Å", "on_the_relaxed_bare_face": "each element's outermost atom lies at a depth of 0.0 Å for Se and 1.7 Å for W", "hse06_gap_eV": 1.42, "r2scan_rvv10_gap_without_spin_orbit_coupling_eV": 1.12, "spin_orbit_coupling_included": true, "bare_ionisation_energy_eV": 5.12, "bare_electron_affinity_eV": 3.7}, "film": {"formula": "ZnSe", "space_group": "F-43m", "lattice_lengths_A": [5.645, 5.645, 5.645], "face": "(110)", "cells_in_the_ending": 1, "outer_planes_before_relaxing": "ZnSe, ZnSe at 2.0 Å", "on_the_relaxed_bare_face": "each element's outermost atom lies at a depth of 0.0 Å for Se and 0.6 Å for Zn", "note": "The lattice lengths are the unstrained crystal's, and the bare levels the strained film's.", "hse06_gap_eV": 2.34, "r2scan_rvv10_gap_without_spin_orbit_coupling_eV": 1.87, "spin_orbit_coupling_included": true, "bare_ionisation_energy_eV": 6.16, "bare_electron_affinity_eV": 3.82}, "fit": "4 cells of ZnSe(110) on 10 of WSe₂(0001), with [001] along [1-100], in 94.3 Å² and 200 atoms; the film is strained by +3.3% and +1.2% in the plane and −1.2% along its normal", "values": {"valence_offset_eV": -0.98, "conduction_offset_eV": -0.05, "work_of_separation_J_per_m2": 0.24, "shortest_distance_across_A": 3.52, "interface_dipole_eV": 0.07, "alignment": "between types I and II, as the two conduction edges are nearly level"}, "standard_errors": {}, "definitions": {"valence_offset_eV": "The film's valence edge less the substrate's.", "conduction_offset_eV": "The film's conduction edge less the substrate's.", "work_of_separation_J_per_m2": "The energy to part the interface into two relaxed slabs, with the film still strained.", "shortest_distance_across_A": "The shortest distance between an atom of the substrate and one of the film.", "interface_dipole_eV": "How far joining raises the film's levels against the substrate's, from where a common vacuum level puts them."}, "search": ["the learned potential PET-MAD, with D3's dispersion, relaxed 32 placings, and has a work of separation of 0.29 J/m² for this one", "WSe₂ ends, before relaxing and in one cell of its face, in Se, W at 1.7 Å", "ZnSe ends, before relaxing and in one cell of its face, in ZnSe, ZnSe at 2.0 Å"], "other_endings": [], "bonding": "shortest distance across 3.52 Å (Se–Se, the film's atom first); contacts within 1.17 times their covalent radii and 0.7 Å of both atoms' shortest: none", "structure": {"cell_A": [[0.0, 5.715, 0.0], [-16.497, 0.0, 0.0], [0.0, 0.0, 57.6]], "symbols": "Se W Se Se W Se Se W Se Se W Se Se W Se Se W Se Se W Se Se W Se Se W Se Se W Se Se W Se Se W Se Se W Se Se W Se Se W Se Se W Se Se W Se Se W Se Se W Se Se W Se Se W Se Se W Se Se W Se Se W Se Se W Se Se W Se Se W Se Se W Se Se W Se Se W Se Se W Se Se W Se Se W Se Se W Se Se W Se Se W Se Se W Se Se W Se Se W Se Se W Se Zn Se Zn Se Zn Se Zn Se Zn Se Zn Se Zn Se Zn Se Zn Se Zn Se Zn Se Zn Se Zn Se Zn Se Zn Se Zn Se Zn Se Zn Se Zn Se Zn Se Zn Se Zn Se Zn Se Zn Se Zn Se Zn Se Zn Se Zn Se Zn Se Zn Se Zn Se Zn Se Zn Se Zn Se Zn Se Zn Se Zn Se Zn Se Zn Se Zn Se", "substrate_atoms": 120, "positions_from_the_learned_potential_A": [[-11.54, 0.95, 6.71], [-13.19, 1.9, 8.38], [-11.54, 0.95, 10.04], [-13.2, 1.9, 13.35], [-11.55, 0.95, 15.02], [-13.2, 1.9, 16.69], [-11.55, 0.95, 19.9], [-13.2, 1.9, 21.56], [-11.55, 0.95, 23.23], [-13.19, 0.01, 26.42], [-11.54, 4.77, 28.08], [-13.19, 0.02, 29.74], [-13.19, 3.8, 6.71], [-14.84, 4.76, 8.38], [-13.19, 3.8, 10.04], [-14.85, 4.76, 13.35], [-13.2, 3.81, 15.02], [-14.85, 4.76, 16.69], [-13.2, 3.81, 19.9], [-14.85, 4.76, 21.56], [-13.2, 3.81, 23.23], [-14.84, 2.86, 26.42], [-13.19, 1.92, 28.08], [-14.85, 2.86, 29.75], [-8.24, 0.95, 6.71], [-9.89, 1.9, 8.38], [-8.24, 0.95, 10.04], [-9.9, 1.9, 13.35], [-8.25, 0.95, 15.02], [-9.9, 1.9, 16.69], [-8.25, 0.95, 19.9], [-9.9, 1.9, 21.56], [-8.25, 0.95, 23.23], [-9.89, 0.01, 26.42], [-8.25, 4.77, 28.08], [-9.9, 0.02, 29.74], [-9.89, 3.8, 6.71], [-11.54, 4.76, 8.38], [-9.89, 3.8, 10.04], [-11.55, 4.76, 13.35], [-9.9, 3.81, 15.02], [-11.55, 4.76, 16.69], [-9.9, 3.81, 19.9], [-11.55, 4.76, 21.56], [-9.9, 3.81, 23.23], [-11.54, 2.87, 26.42], [-9.89, 1.92, 28.08], [-11.55, 2.87, 29.75], [-4.94, 0.95, 6.71], [-6.59, 1.9, 8.38], [-4.95, 0.95, 10.04], [-6.6, 1.9, 13.35], [-4.95, 0.95, 15.02], [-6.6, 1.9, 16.69], [-4.95, 0.95, 19.9], [-6.6, 1.9, 21.56], [-4.95, 0.95, 23.23], [-6.59, 0.0, 26.42], [-4.95, 4.76, 28.09], [-6.6, 0.01, 29.75], [-6.59, 3.8, 6.71], [-8.24, 4.76, 8.38], [-6.59, 3.8, 10.04], [-8.25, 4.76, 13.35], [-6.6, 3.81, 15.02], [-8.25, 4.76, 16.69], [-6.6, 3.81, 19.9], [-8.25, 4.76, 21.56], [-6.6, 3.81, 23.23], [-8.24, 2.87, 26.42], [-6.59, 1.91, 28.08], [-8.24, 2.87, 29.75], [-1.64, 0.95, 6.71], [-3.3, 1.9, 8.38], [-1.65, 0.95, 10.04], [-3.3, 1.9, 13.35], [-1.65, 0.95, 15.02], [-3.3, 1.9, 16.69], [-1.65, 0.95, 19.9], [-3.3, 1.9, 21.56], [-1.65, 0.95, 23.23], [-3.3, 5.71, 26.42], [-1.65, 4.76, 28.09], [-3.3, 0.0, 29.76], [-3.29, 3.8, 6.71], [-4.95, 4.76, 8.38], [-3.3, 3.8, 10.04], [-4.95, 4.76, 13.35], [-3.3, 3.81, 15.02], [-4.95, 4.76, 16.69], [-3.3, 3.81, 19.9], [-4.95, 4.76, 21.56], [-3.3, 3.81, 23.23], [-4.94, 2.86, 26.42], [-3.3, 1.9, 28.07], [-4.94, 2.85, 29.74], [-14.84, 0.95, 6.71], [-16.49, 1.9, 8.38], [-14.84, 0.95, 10.04], [-0.0, 1.9, 13.35], [-14.85, 0.95, 15.02], [-0.0, 1.9, 16.69], [-14.85, 0.95, 19.9], [-0.0, 1.9, 21.56], [-14.85, 0.95, 23.23], [-16.49, 5.71, 26.42], [-14.84, 4.77, 28.09], [-16.49, 0.01, 29.75], [-16.49, 3.8, 6.71], [-1.65, 4.76, 8.38], [-16.49, 3.8, 10.04], [-1.65, 4.76, 13.35], [-0.0, 3.81, 15.02], [-1.65, 4.76, 16.69], [-0.0, 3.81, 19.9], [-1.65, 4.76, 21.56], [-0.0, 3.81, 23.23], [-1.65, 2.86, 26.42], [-16.49, 1.9, 28.08], [-1.65, 2.85, 29.74], [-1.41, 2.49, 50.28], [-3.47, 1.41, 50.89], [-15.84, 0.06, 48.86], [-1.41, 4.38, 48.79], [-1.4, 2.9, 46.81], [-15.84, 1.51, 46.84], [-15.84, 0.06, 44.86], [-1.41, 4.38, 44.86], [-1.41, 2.91, 42.89], [-15.84, 1.52, 42.89], [-15.84, 0.06, 40.91], [-1.41, 4.38, 40.91], [-1.41, 2.91, 38.94], [-15.84, 1.52, 38.94], [-15.84, 0.05, 36.99], [-1.41, 4.37, 36.96], [-1.41, 2.92, 34.96], [-15.84, 1.52, 35.0], [-15.84, 5.39, 33.47], [-1.4, 4.29, 32.96], [-5.53, 2.49, 50.28], [-7.59, 1.41, 50.89], [-3.47, 0.06, 48.86], [-5.53, 4.38, 48.79], [-5.53, 2.9, 46.81], [-3.47, 1.51, 46.84], [-3.47, 0.06, 44.86], [-5.53, 4.38, 44.86], [-5.53, 2.91, 42.89], [-3.47, 1.52, 42.89], [-3.47, 0.06, 40.91], [-5.53, 4.38, 40.91], [-5.53, 2.91, 38.94], [-3.47, 1.52, 38.94], [-3.47, 0.05, 36.99], [-5.53, 4.37, 36.96], [-5.52, 2.92, 34.96], [-3.47, 1.52, 34.99], [-3.48, 5.39, 33.46], [-5.55, 4.28, 32.95], [-9.66, 2.49, 50.28], [-11.72, 1.41, 50.89], [-7.59, 0.06, 48.86], [-9.65, 4.38, 48.79], [-9.65, 2.9, 46.81], [-7.59, 1.51, 46.84], [-7.59, 0.06, 44.86], [-9.65, 4.38, 44.86], [-9.65, 2.91, 42.89], [-7.59, 1.52, 42.89], [-7.59, 0.06, 40.91], [-9.65, 4.38, 40.91], [-9.65, 2.91, 38.94], [-7.59, 1.52, 38.94], [-7.59, 0.05, 36.99], [-9.66, 4.36, 36.96], [-9.65, 2.91, 34.96], [-7.59, 1.53, 35.0], [-7.61, 5.39, 33.48], [-9.66, 4.26, 32.94], [-13.78, 2.49, 50.28], [-15.84, 1.41, 50.89], [-11.71, 0.06, 48.86], [-13.78, 4.38, 48.79], [-13.78, 2.9, 46.81], [-11.72, 1.51, 46.84], [-11.72, 0.06, 44.86], [-13.78, 4.38, 44.86], [-13.78, 2.91, 42.89], [-11.72, 1.52, 42.89], [-11.72, 0.06, 40.91], [-13.78, 4.38, 40.91], [-13.78, 2.91, 38.94], [-11.72, 1.52, 38.94], [-11.71, 0.05, 36.99], [-13.78, 4.37, 36.96], [-13.78, 2.91, 34.96], [-11.72, 1.52, 35.0], [-11.72, 5.38, 33.49], [-13.77, 4.27, 32.95]], "relaxed_positions_A": [[-11.54, 0.95, 6.71], [-13.19, 1.9, 8.38], [-11.54, 0.95, 10.04], [-13.2, 1.9, 13.35], [-11.55, 0.95, 15.02], [-13.2, 1.9, 16.69], [-11.55, 0.95, 19.9], [-13.2, 1.9, 21.56], [-11.55, 0.95, 23.23], [-13.19, 0.01, 26.46], [-11.54, 4.77, 28.12], [-13.19, 0.02, 29.78], [-13.19, 3.8, 6.71], [-14.84, 4.76, 8.38], [-13.19, 3.8, 10.04], [-14.85, 4.76, 13.35], [-13.2, 3.81, 15.02], [-14.85, 4.76, 16.69], [-13.2, 3.81, 19.9], [-14.85, 4.76, 21.56], [-13.2, 3.81, 23.23], [-14.84, 2.87, 26.45], [-13.19, 1.92, 28.11], [-14.85, 2.86, 29.78], [-8.24, 0.95, 6.71], [-9.89, 1.9, 8.38], [-8.24, 0.95, 10.04], [-9.9, 1.9, 13.35], [-8.25, 0.95, 15.02], [-9.9, 1.9, 16.69], [-8.25, 0.95, 19.9], [-9.9, 1.9, 21.56], [-8.25, 0.95, 23.23], [-9.89, 0.01, 26.46], [-8.24, 4.77, 28.12], [-9.9, 0.03, 29.78], [-9.89, 3.8, 6.71], [-11.54, 4.76, 8.38], [-9.89, 3.8, 10.04], [-11.55, 4.76, 13.35], [-9.9, 3.81, 15.02], [-11.55, 4.76, 16.69], [-9.9, 3.81, 19.9], [-11.55, 4.76, 21.56], [-9.9, 3.81, 23.23], [-11.54, 2.87, 26.45], [-9.89, 1.93, 28.12], [-11.54, 2.87, 29.79], [-4.94, 0.95, 6.71], [-6.59, 1.9, 8.38], [-4.95, 0.95, 10.04], [-6.6, 1.9, 13.35], [-4.95, 0.95, 15.02], [-6.6, 1.9, 16.69], [-4.95, 0.95, 19.9], [-6.6, 1.9, 21.56], [-4.95, 0.95, 23.23], [-6.59, 0.0, 26.46], [-4.95, 4.76, 28.13], [-6.6, 0.02, 29.79], [-6.59, 3.8, 6.71], [-8.24, 4.76, 8.38], [-6.59, 3.8, 10.04], [-8.25, 4.76, 13.35], [-6.6, 3.81, 15.02], [-8.25, 4.76, 16.69], [-6.6, 3.81, 19.9], [-8.25, 4.76, 21.56], [-6.6, 3.81, 23.23], [-8.24, 2.87, 26.45], [-6.59, 1.91, 28.11], [-8.24, 2.86, 29.79], [-1.64, 0.95, 6.71], [-3.3, 1.9, 8.38], [-1.65, 0.95, 10.04], [-3.3, 1.9, 13.35], [-1.65, 0.95, 15.02], [-3.3, 1.9, 16.69], [-1.65, 0.95, 19.9], [-3.3, 1.9, 21.56], [-1.65, 0.95, 23.23], [-3.29, 5.7, 26.46], [-1.64, 4.76, 28.13], [-3.3, 0.0, 29.79], [-3.29, 3.8, 6.71], [-4.95, 4.76, 8.38], [-3.3, 3.8, 10.04], [-4.95, 4.76, 13.35], [-3.3, 3.81, 15.02], [-4.95, 4.76, 16.69], [-3.3, 3.81, 19.9], [-4.95, 4.76, 21.56], [-3.3, 3.81, 23.23], [-4.94, 2.86, 26.45], [-3.29, 1.9, 28.11], [-4.94, 2.85, 29.78], [-14.84, 0.95, 6.71], [-16.49, 1.9, 8.38], [-14.84, 0.95, 10.04], [0.0, 1.9, 13.35], [-14.85, 0.95, 15.02], [0.0, 1.9, 16.69], [-14.85, 0.95, 19.9], [0.0, 1.9, 21.56], [-14.85, 0.95, 23.23], [-16.49, 5.71, 26.46], [-14.84, 4.77, 28.13], [-16.48, 0.01, 29.79], [-16.49, 3.8, 6.71], [-1.65, 4.76, 8.38], [-16.49, 3.8, 10.04], [-1.65, 4.76, 13.35], [0.0, 3.81, 15.02], [-1.65, 4.76, 16.69], [0.0, 3.81, 19.9], [-1.65, 4.76, 21.56], [0.0, 3.81, 23.23], [-1.64, 2.86, 26.45], [-16.49, 1.91, 28.11], [-1.65, 2.84, 29.78], [-1.41, 2.49, 50.31], [-3.47, 1.41, 50.91], [-15.84, 0.06, 48.88], [-1.41, 4.38, 48.81], [-1.4, 2.9, 46.83], [-15.84, 1.51, 46.86], [-15.84, 0.06, 44.88], [-1.41, 4.38, 44.88], [-1.41, 2.91, 42.91], [-15.84, 1.52, 42.91], [-15.84, 0.06, 40.94], [-1.41, 4.38, 40.94], [-1.41, 2.91, 38.96], [-15.84, 1.52, 38.96], [-15.84, 0.05, 37.01], [-1.41, 4.37, 36.99], [-1.41, 2.92, 34.97], [-15.84, 1.53, 35.04], [-15.83, 5.39, 33.51], [-1.41, 4.3, 32.98], [-5.53, 2.49, 50.31], [-7.59, 1.41, 50.91], [-3.47, 0.06, 48.88], [-5.53, 4.38, 48.81], [-5.53, 2.9, 46.83], [-3.47, 1.51, 46.86], [-3.47, 0.06, 44.88], [-5.53, 4.38, 44.88], [-5.53, 2.91, 42.91], [-3.47, 1.52, 42.91], [-3.47, 0.06, 40.94], [-5.53, 4.38, 40.94], [-5.53, 2.91, 38.96], [-3.47, 1.52, 38.96], [-3.47, 0.05, 37.01], [-5.53, 4.37, 36.99], [-5.53, 2.92, 34.97], [-3.47, 1.53, 35.03], [-3.48, 5.39, 33.5], [-5.54, 4.29, 32.97], [-9.66, 2.49, 50.31], [-11.72, 1.41, 50.91], [-7.59, 0.06, 48.88], [-9.66, 4.38, 48.81], [-9.65, 2.9, 46.83], [-7.59, 1.51, 46.86], [-7.59, 0.06, 44.88], [-9.66, 4.38, 44.88], [-9.65, 2.91, 42.91], [-7.59, 1.52, 42.91], [-7.59, 0.06, 40.94], [-9.66, 4.38, 40.94], [-9.65, 2.91, 38.96], [-7.59, 1.52, 38.96], [-7.59, 0.05, 37.01], [-9.66, 4.37, 36.99], [-9.66, 2.91, 34.98], [-7.59, 1.53, 35.04], [-7.61, 5.38, 33.52], [-9.66, 4.26, 32.96], [-13.78, 2.49, 50.31], [-15.84, 1.41, 50.91], [-11.72, 0.06, 48.88], [-13.78, 4.38, 48.81], [-13.78, 2.9, 46.83], [-11.72, 1.51, 46.86], [-11.72, 0.06, 44.88], [-13.78, 4.38, 44.88], [-13.78, 2.91, 42.91], [-11.72, 1.52, 42.91], [-11.72, 0.06, 40.94], [-13.78, 4.38, 40.94], [-13.78, 2.91, 38.96], [-11.72, 1.52, 38.96], [-11.72, 0.05, 37.01], [-13.78, 4.37, 36.99], [-13.78, 2.92, 34.98], [-11.72, 1.53, 35.04], [-11.72, 5.37, 33.53], [-13.78, 4.27, 32.97]], "largest_force_eV_per_A": 0.027}, "notes_on_the_results": {"warnings": ["The joined cell has rearranged, moving an atom of Se in WSe₂ by 1.9 Å, and another search could end elsewhere.", "Alone, the slab of WSe₂ has rearranged, moving an atom of Se by 1.9 Å, much as in the joined cell. Its bare levels are that slab's, and the work is measured against it."]}, "run_times": ["structure search with the learned potential PET-MAD and D3 (200 atoms): 262 s on 16 vCPUs (AMD EPYC).", "r²SCAN+rVV10 potentials and edges of a bulk crystal in our DFT code, 2 runs (2 to 6 atoms): 5 to 6 s each on 16 vCPUs (AMD EPYC, Intel Xeon).", "HSE06 band edges of a bulk crystal in our DFT code, 2 runs (2 to 6 atoms): 6 to 15 s each on 16 vCPUs (AMD EPYC).", "r²SCAN+rVV10 relaxation of a slab in our DFT code, 3 runs (80 to 200 atoms): 74 to 657 s each on 16 vCPUs (AMD EPYC).", "r²SCAN+rVV10 single point of a slab in our DFT code, 3 runs (80 to 200 atoms): 62 to 668 s each on 16 vCPUs (AMD EPYC, Intel Xeon)."]}